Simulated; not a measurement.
{"material": "P-3m1 ZrTe₂(0001) on P-3m1 CaMg₂As₂(0001)", "family": "metals on semiconductors and insulators", "design": {"substrate": "CaMg2As2", "film": "ZrTe2", "fit": 1}, "method": "One abrupt interface between two stoichiometric slabs in vacuum, at 0 K, with the film strained to the substrate. Indices are on the axes of each space group's standard setting. Each crystal was relaxed beforehand in r²SCAN+rVV10 in VASP. The learned potential PET-MAD ranked its faces and endings, and with D3 chose the arrangement, and but for magnetic metals and some other magnets set the film's thinning and inner displacements and each slab's far face, which DFT holds as they are. r²SCAN+rVV10 in our DFT code (PAW, 480 eV, dipole correction) relaxed up to 6 Å on each side of the interface, and the same atoms of each slab alone, for up to three pairs of endings. The values are those of the pair with the highest work of separation less the cost of its two cuts, which is the potential's less what the bare slabs gain in DFT. Band edges are those of the unstrained bulk crystals in HSE06, plus any spin–orbit shift from r²SCAN in VASP, lined up by the atoms' potentials in each slab's middle, and followed to the interface along any field there.", "check_against_measurements": {"summary": "The barriers were compared with published measurements on 249 pairs, whatever face was measured and with a pair's two barriers related by its measured gap, and were 0.45 eV off for electrons and 0.53 for holes (root mean square), with the largest misses on wide gaps. Their differences between two substrates under one metal beat predicting none, though for electrons only narrowly without the gaps of over 5 eV, but those between two metals on one substrate didn't: they were 0.44 eV off against 0.38, though 70% of those measured at 0.2 eV or more had the right sign. The works were compared with those of 62 pairs, mostly from liquid drops on ceramics or glass and then raised by 28% (the median by which the solid metals' calculated surface energies exceed their liquids' measured surface tensions), and were 0.76 J/m² too high on average, most of all on nitrides, SiC and diamond, and their differences were worse than predicting none (1.04 against 0.54 J/m²). The dipole is unchecked. Where two metals' barriers were calculated to differ by 0.65 eV or more, the measured difference was typically a third of that, so a ranking of metals is the calculation's, and may not hold in real contacts. The 25 electron barriers that were calculated at 0.6 eV or less, with 1.5 eV or more for holes, were 0.5 eV too low on average. About a fifth of the library was added after this comparison: most of its magnets, ordered alloys and semimetals, every crystal of over 24 atoms, and those with Pr, Nd or a noble gas. Eleven electron barriers with those metals, seven of them Cr's, were then 0.77 eV off, or 0.43 without Cr on BN, which was 2.2 eV too low. Three more were stopped unfinished.", "properties": {"electron barrier": {"bar": "missed, with an error in a change of substrate of 0.63 eV, against a bar of 0.40 and 1.31 for predicting no change", "least_change_taken_as_resolved": "0.65 eV"}, "hole barrier": {"bar": "missed, with an error in a change of substrate of 0.80 eV, against a bar of 0.40 and 1.71 for predicting no change", "least_change_taken_as_resolved": "0.8 eV"}}, "failed": {"a barrier's change between two metals on one substrate": "an error of 0.44 eV, against a bar of 0.40 and 0.38 for predicting no change", "work of separation": "an error in a change of 1.04 J/m², against a bar of 0.45 and 0.54 for predicting no change"}}, "known_limit": "Against measurements of liquid metals on crystals with a gap, this method's works of separation did worse than predicting no change. They are those of ideal, clean faces, and can be many times the measured ones, above all on diamond, SiC and nitrides.", "warnings": ["Nothing tests how far the two crystals would react in time, or whether this interface could be grown. Other faces, endings or oxygen contents can give very different values."], "caution": "Some of these results are doubtful; see the notes after them.", "substrate": {"formula": "CaMg2As2", "space_group": "P-3m1", "lattice_lengths_A": [4.335, 4.335, 7.099], "face": "(0001)", "cells_in_the_ending": 1, "outer_planes_before_relaxing": "Mg, As at 0.8 Å, Ca at 2.6 Å", "on_the_relaxed_bare_face": "each element's outermost atom lies at a depth of 0.0 Å for Mg, 0.6 Å for As and 2.5 Å for Ca", "hse06_gap_eV": 1.84, "r2scan_rvv10_gap_without_spin_orbit_coupling_eV": 1.64, "spin_orbit_coupling_included": true, "bare_ionisation_energy_eV": 3.96, "bare_electron_affinity_eV": 2.11}, "film": {"formula": "ZrTe2", "space_group": "P-3m1", "lattice_lengths_A": [3.989, 3.989, 6.779], "face": "(0001)", "cells_in_the_ending": 1, "outer_planes_before_relaxing": "Te, Zr at 1.8 Å", "on_the_relaxed_bare_face": "each element's outermost atom lies at a depth of 0.0 Å for Te and 1.9 Å for Zr", "note": "The lattice lengths are the unstrained crystal's, and the bare levels the strained film's.", "bare_work_function_eV": 4.92}, "fit": "9 cells of ZrTe₂(0001) on 7 of CaMg₂As₂(0001), with [2-1-10] along [5-4-10], in 113.9 Å² and 159 atoms; the film is strained by −4.1% and −4.1% in the plane and +3.5% along its normal", "values": {"electron_barrier_eV": 1.84, "hole_barrier_eV": 0.01, "work_of_separation_J_per_m2": 0.48, "shortest_distance_across_A": 2.9, "interface_dipole_eV": 0.97}, "standard_errors": {"electron_barrier_eV": 0.2, "hole_barrier_eV": 0.2, "interface_dipole_eV": 0.2}, "definitions": {"electron_barrier_eV": "The substrate's conduction edge less the Fermi level.", "hole_barrier_eV": "The Fermi level less the substrate's valence edge.", "work_of_separation_J_per_m2": "The energy to part the interface into two relaxed slabs, with the film still strained.", "shortest_distance_across_A": "The shortest distance between an atom of the substrate and one of the film.", "interface_dipole_eV": "How far joining raises the film's levels against the substrate's, from where a common vacuum level puts them.", "standard_errors": "Rough allowances for tied endings, a field in a slab, charge in r²SCAN's bands or a semimetal's gap on the k-mesh. They aren't statistical, and leave out the method's own error."}, "search": ["the learned potential PET-MAD, with D3's dispersion, relaxed 32 placings, and has a work of separation of 0.64 J/m² for this one", "CaMg₂As₂ ends, before relaxing and in one cell of its face, in Mg, As at 0.8 Å, Ca at 2.6 Å", "ZrTe₂ ends, before relaxing and in one cell of its face, in Te, Zr at 1.8 Å"], "other_endings": [], "bonding": "shortest distance across 2.90 Å (Te–Mg, the film's atom first); contacts within 1.17 times their covalent radii and 0.7 Å of both atoms' shortest: Te–Mg 6.1 per nm² at 2.90–3.17 Å", "structure": {"cell_A": [[-2.168, 11.264, 0.0], [-8.671, -7.509, 0.0], [0.0, 0.0, 46.08]], "symbols": "Mg As Ca As Mg Mg As Ca As Mg Mg As Ca As Mg Mg As Ca As Mg Mg As Ca As Mg Mg As Ca As Mg Mg As Ca As Mg Mg As Ca As Mg Mg As Ca As Mg Mg As Ca As Mg Mg As Ca As Mg Mg As Ca As Mg Mg As Ca As Mg Mg As Ca As Mg Mg As Ca As Mg Mg As Ca As Mg Mg As Ca As Mg Mg As Ca As Mg Mg As Ca As Mg Mg As Ca As Mg Mg As Ca As Mg Te Zr Te Te Zr Te Te Zr Te Te Zr Te Te Zr Te Te Zr Te Te Zr Te Te Zr Te Te Zr Te Te Zr Te Te Zr Te Te Zr Te Te Zr Te Te Zr Te Te Zr Te Te Zr Te Te Zr Te Te Zr Te", "substrate_atoms": 105, "positions_from_the_learned_potential_A": [[-4.34, -2.5, 6.72], [-6.5, -1.25, 7.34], [-6.5, -3.75, 9.18], [-4.34, -2.5, 10.92], [-6.5, -1.25, 11.74], [-4.34, -2.5, 13.64], [-6.5, -1.25, 14.46], [-6.5, -3.75, 16.24], [-4.34, -2.5, 18.02], [-6.5, -1.25, 18.84], [-4.34, -2.5, 20.74], [-6.5, -1.25, 21.53], [-6.5, -3.75, 23.34], [-4.33, -2.48, 25.05], [-6.51, -1.28, 25.88], [-6.51, 1.26, 6.72], [-8.67, 2.51, 7.34], [-8.67, 0.0, 9.18], [-6.5, 1.25, 10.92], [-8.67, 2.5, 11.74], [-6.5, 1.25, 13.64], [-8.67, 2.5, 14.46], [-8.67, -0.0, 16.24], [-6.5, 1.25, 18.02], [-8.67, 2.5, 18.84], [-6.5, 1.25, 20.74], [-8.67, 2.5, 21.53], [-8.66, -0.0, 23.33], [-6.49, 1.23, 25.05], [-8.66, 2.47, 25.87], [-2.17, 1.26, 6.72], [-4.34, 2.51, 7.34], [-4.33, 0.0, 9.18], [-2.17, 1.25, 10.92], [-4.34, 2.5, 11.74], [-2.17, 1.25, 13.64], [-4.34, 2.5, 14.46], [-4.34, -0.0, 16.24], [-2.17, 1.25, 18.02], [-4.34, 2.5, 18.84], [-2.17, 1.25, 20.74], [-4.34, 2.5, 21.53], [-4.34, 0.0, 23.33], [-2.19, 1.25, 25.05], [-4.36, 2.52, 25.89], [-4.34, 5.01, 6.72], [-6.5, 6.26, 7.34], [-6.5, 3.76, 9.18], [-4.34, 5.01, 10.92], [-6.5, 6.26, 11.74], [-4.34, 5.01, 13.64], [-6.5, 6.26, 14.46], [-6.5, 3.75, 16.24], [-4.34, 5.01, 18.02], [-6.5, 6.26, 18.84], [-4.34, 5.01, 20.74], [-6.5, 6.26, 21.53], [-6.5, 3.75, 23.34], [-4.35, 5.02, 25.03], [-6.48, 6.3, 25.87], [-8.67, 5.01, 6.72], [-8.67, -5.0, 7.34], [-8.67, -7.5, 9.18], [-8.67, 5.01, 10.92], [-8.67, -5.01, 11.74], [-8.67, 5.01, 13.64], [-8.67, -5.01, 14.46], [0.0, 0.0, 16.24], [-8.67, 5.01, 18.02], [-8.67, -5.01, 18.84], [-8.67, 5.01, 20.74], [-8.67, -5.01, 21.53], [-0.0, 0.0, 23.34], [-8.67, 5.01, 25.07], [-8.72, -5.0, 25.87], [-8.67, -2.5, 6.72], [-2.17, 6.26, 7.34], [-2.16, 3.76, 9.18], [-8.67, -2.5, 10.92], [-2.17, 6.26, 11.74], [-8.67, -2.5, 13.64], [-2.17, 6.26, 14.46], [-2.17, 3.75, 16.24], [-8.67, -2.5, 18.02], [-2.17, 6.26, 18.84], [-8.67, -2.5, 20.74], [-2.17, 6.26, 21.52], [-2.18, 3.75, 23.33], [-8.68, -2.52, 25.03], [-2.17, 6.26, 25.81], [-2.17, 8.77, 6.72], [-2.17, -1.25, 7.34], [-4.33, 7.51, 9.18], [-2.17, 8.76, 10.92], [-2.17, -1.25, 11.74], [-2.17, 8.76, 13.64], [-2.17, -1.25, 14.46], [-4.34, 7.51, 16.24], [-2.17, 8.76, 18.02], [-2.17, -1.25, 18.84], [-2.17, 8.76, 20.74], [-2.17, -1.25, 21.53], [-4.33, 7.52, 23.33], [-2.15, 8.76, 25.02], [-2.13, -1.24, 25.88], [-10.13, 0.95, 39.36], [-3.63, 8.03, 37.51], [-2.9, 10.13, 35.66], [-10.15, 0.94, 32.38], [-3.66, 8.04, 30.55], [-2.93, 10.14, 28.67], [-8.68, -6.56, 39.36], [-2.18, 0.52, 37.51], [-1.46, 2.62, 35.66], [-8.71, -6.55, 32.4], [-2.21, 0.54, 30.55], [-1.44, 2.62, 28.67], [-9.4, -2.81, 39.36], [-2.91, 4.28, 37.51], [-2.18, 6.37, 35.66], [-9.41, -2.79, 32.38], [-2.91, 4.24, 30.55], [-2.19, 6.36, 28.7], [-7.23, 3.45, 39.36], [-9.41, 3.02, 37.51], [-8.68, 5.12, 35.66], [-7.25, 3.43, 32.4], [-9.45, 3.05, 30.56], [-8.69, 5.12, 28.73], [-5.79, -4.06, 39.36], [-7.96, -4.49, 37.51], [-7.24, -2.39, 35.66], [-5.78, -4.06, 32.4], [-7.94, -4.46, 30.56], [-7.22, -2.38, 28.68], [-6.51, -0.31, 39.36], [-8.69, -0.73, 37.51], [-7.96, 1.37, 35.66], [-6.52, -0.31, 32.4], [-8.67, -0.71, 30.55], [-7.99, 1.38, 28.68], [-4.34, 5.95, 39.36], [-6.52, 5.53, 37.51], [-5.79, 7.62, 35.66], [-4.34, 5.94, 32.38], [-6.52, 5.49, 30.56], [-5.81, 7.59, 28.67], [-2.9, -1.56, 39.36], [-5.07, -1.98, 37.51], [-4.35, 0.11, 35.66], [-2.9, -1.55, 32.4], [-5.05, -1.96, 30.55], [-4.36, 0.11, 28.65], [-3.62, 2.2, 39.36], [-5.8, 1.77, 37.51], [-5.07, 3.87, 35.66], [-3.64, 2.19, 32.4], [-5.8, 1.75, 30.56], [-5.08, 3.83, 28.68]], "relaxed_positions_A": [[-4.34, -2.5, 6.72], [-6.5, -1.25, 7.34], [-6.5, -3.75, 9.18], [-4.34, -2.5, 10.92], [-6.5, -1.25, 11.74], [-4.34, -2.5, 13.64], [-6.5, -1.25, 14.46], [-6.5, -3.75, 16.24], [-4.34, -2.5, 18.02], [-6.5, -1.25, 18.84], [-4.34, -2.5, 20.74], [-6.5, -1.25, 21.54], [-6.5, -3.75, 23.35], [-4.32, -2.47, 25.09], [-6.51, -1.27, 25.9], [-6.51, 1.26, 6.72], [-8.67, 2.51, 7.34], [-8.67, 0.0, 9.18], [-6.5, 1.25, 10.92], [-8.67, 2.5, 11.74], [-6.5, 1.25, 13.64], [-8.67, 2.5, 14.46], [-8.67, 0.0, 16.24], [-6.5, 1.25, 18.02], [-8.67, 2.5, 18.84], [-6.5, 1.25, 20.74], [-8.67, 2.51, 21.55], [-8.66, -0.0, 23.33], [-6.49, 1.23, 25.09], [-8.66, 2.46, 25.89], [-2.17, 1.26, 6.72], [-4.34, 2.51, 7.34], [-4.33, 0.0, 9.18], [-2.17, 1.25, 10.92], [-4.34, 2.5, 11.74], [-2.17, 1.25, 13.64], [-4.34, 2.5, 14.46], [-4.34, 0.0, 16.24], [-2.17, 1.25, 18.02], [-4.34, 2.5, 18.84], [-2.17, 1.25, 20.74], [-4.34, 2.5, 21.54], [-4.34, 0.0, 23.33], [-2.2, 1.25, 25.09], [-4.36, 2.52, 25.9], [-4.34, 5.01, 6.72], [-6.5, 6.26, 7.34], [-6.5, 3.76, 9.18], [-4.34, 5.01, 10.92], [-6.5, 6.26, 11.74], [-4.34, 5.01, 13.64], [-6.5, 6.26, 14.46], [-6.5, 3.75, 16.24], [-4.34, 5.01, 18.02], [-6.5, 6.26, 18.84], [-4.34, 5.01, 20.74], [-6.51, 6.26, 21.55], [-6.5, 3.75, 23.35], [-4.35, 5.02, 25.07], [-6.47, 6.3, 25.89], [-8.67, 5.01, 6.72], [-8.67, -5.0, 7.34], [-8.67, -7.5, 9.18], [-8.67, 5.01, 10.92], [-8.67, -5.01, 11.74], [-8.67, 5.01, 13.64], [-8.67, -5.01, 14.46], [0.0, 0.0, 16.24], [-8.67, 5.01, 18.02], [-8.67, -5.01, 18.84], [-8.67, 5.01, 20.74], [-8.67, -5.01, 21.55], [-0.01, 0.0, 23.35], [-8.67, 5.01, 25.17], [-8.73, -4.99, 25.89], [-8.67, -2.5, 6.72], [-2.17, 6.26, 7.34], [-2.16, 3.76, 9.18], [-8.67, -2.5, 10.92], [-2.17, 6.26, 11.74], [-8.67, -2.5, 13.64], [-2.17, 6.26, 14.46], [-2.17, 3.75, 16.24], [-8.67, -2.5, 18.02], [-2.17, 6.26, 18.84], [-8.67, -2.5, 20.74], [-2.17, 6.26, 21.54], [-2.18, 3.75, 23.33], [-8.68, -2.51, 25.07], [-2.17, 6.26, 25.82], [-2.17, 8.77, 6.72], [-2.17, -1.25, 7.34], [-4.33, 7.51, 9.18], [-2.17, 8.76, 10.92], [-2.17, -1.25, 11.74], [-2.17, 8.76, 13.64], [-2.17, -1.25, 14.46], [-4.34, 7.51, 16.24], [-2.17, 8.76, 18.02], [-2.17, -1.25, 18.84], [-2.17, 8.76, 20.74], [-2.17, -1.25, 21.54], [-4.34, 7.52, 23.33], [-2.15, 8.76, 25.06], [-2.14, -1.23, 25.9], [-10.12, 0.97, 39.3], [-3.62, 8.06, 37.45], [-2.9, 10.15, 35.6], [-10.15, 0.94, 32.39], [-3.65, 8.02, 30.56], [-2.94, 10.12, 28.7], [-8.68, -6.54, 39.3], [-2.18, 0.55, 37.45], [-1.45, 2.64, 35.6], [-8.69, -6.57, 32.42], [-2.19, 0.53, 30.58], [-1.47, 2.6, 28.7], [-9.4, -2.78, 39.3], [-2.9, 4.3, 37.45], [-2.18, 6.4, 35.6], [-9.41, -2.8, 32.39], [-2.91, 4.27, 30.56], [-2.2, 6.36, 28.71], [-7.23, 3.48, 39.3], [-9.41, 3.05, 37.45], [-8.68, 5.15, 35.6], [-7.25, 3.44, 32.41], [-9.45, 3.04, 30.56], [-8.7, 5.09, 28.74], [-5.79, -4.03, 39.3], [-7.96, -4.46, 37.45], [-7.24, -2.36, 35.6], [-5.8, -4.07, 32.41], [-7.94, -4.48, 30.56], [-7.24, -2.41, 28.7], [-6.51, -0.28, 39.3], [-8.68, -0.7, 37.45], [-7.96, 1.39, 35.6], [-6.53, -0.31, 32.4], [-8.7, -0.72, 30.56], [-7.97, 1.35, 28.7], [-4.34, 5.98, 39.3], [-6.52, 5.55, 37.45], [-5.79, 7.65, 35.6], [-4.36, 5.94, 32.39], [-6.54, 5.49, 30.56], [-5.81, 7.59, 28.7], [-2.9, -1.53, 39.3], [-5.07, -1.96, 37.45], [-4.34, 0.14, 35.6], [-2.91, -1.56, 32.4], [-5.06, -2.0, 30.57], [-4.36, 0.09, 28.71], [-3.62, 2.22, 39.3], [-5.79, 1.8, 37.45], [-5.07, 3.9, 35.6], [-3.63, 2.2, 32.4], [-5.82, 1.76, 30.57], [-5.08, 3.83, 28.7]], "largest_force_eV_per_A": 0.067}, "notes_on_the_results": {"warnings": ["The Fermi level has reached r²SCAN's own valence band, whose carriers hold it back, so the barriers are less sure. The edges are read just behind the relaxed atoms.", "ZrTe₂ has few states at its Fermi level, which its faces, strain or doping can therefore move, and it's calculated without spin–orbit coupling."]}, "run_times": ["structure search with the learned potential PET-MAD and D3 (159 atoms): 192 s on 16 vCPUs (AMD EPYC).", "r²SCAN+rVV10 potentials and edges of a bulk crystal in our DFT code (5 atoms): 8 s on 16 vCPUs (AMD EPYC).", "HSE06 band edges of a bulk crystal in our DFT code (5 atoms): 8 s on 16 vCPUs (AMD EPYC).", "r²SCAN+rVV10 relaxation of a slab in our DFT code, 3 runs (54 to 159 atoms): 29 to 697 s each on 16 vCPUs (AMD EPYC).", "r²SCAN+rVV10 single point of a slab in our DFT code (159 atoms): 509 s on 60 vCPUs (Intel Xeon).", "r²SCAN+rVV10 single point of a slab in our DFT code, 2 runs (54 to 105 atoms): 111 to 503 s each on 16 vCPUs (AMD EPYC)."]}